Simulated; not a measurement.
{"material": "P-3m1 Ta₂C(0001) on I-42d AgInS₂(110)", "family": "metals on semiconductors and insulators", "design": {"substrate": "AgInS2", "film": "Ta2C", "fit": 1}, "method": "One abrupt interface between two stoichiometric slabs in vacuum, at 0 K, with the film strained to the substrate. Indices are on the axes of each space group's standard setting. Each crystal was relaxed beforehand in r²SCAN+rVV10 in VASP. The learned potential PET-MAD ranked its faces and endings, and with D3 chose the arrangement, and but for magnetic metals and some other magnets set the film's thinning and inner displacements and each slab's far face, which DFT holds as they are. r²SCAN+rVV10 in our DFT code (PAW, 480 eV, dipole correction) relaxed up to 6 Å on each side of the interface, and the same atoms of each slab alone, for up to three pairs of endings. The values are those of the pair with the highest work of separation less the cost of its two cuts, which is the potential's less what the bare slabs gain in DFT. Band edges are those of the unstrained bulk crystals in HSE06, plus any spin–orbit shift from r²SCAN in VASP, lined up by the atoms' potentials in each slab's middle, and followed to the interface along any field there.", "check_against_measurements": {"summary": "The barriers were compared with published measurements on 249 pairs, whatever face was measured and with a pair's two barriers related by its measured gap, and were 0.45 eV off for electrons and 0.53 for holes (root mean square), with the largest misses on wide gaps. Their differences between two substrates under one metal beat predicting none, though for electrons only narrowly without the gaps of over 5 eV, but those between two metals on one substrate didn't: they were 0.44 eV off against 0.38, though 70% of those measured at 0.2 eV or more had the right sign. The works were compared with those of 62 pairs, mostly from liquid drops on ceramics or glass and then raised by 28% (the median by which the solid metals' calculated surface energies exceed their liquids' measured surface tensions), and were 0.76 J/m² too high on average, most of all on nitrides, SiC and diamond, and their differences were worse than predicting none (1.04 against 0.54 J/m²). The dipole is unchecked. Where two metals' barriers were calculated to differ by 0.65 eV or more, the measured difference was typically a third of that, so a ranking of metals is the calculation's, and may not hold in real contacts. The 25 electron barriers that were calculated at 0.6 eV or less, with 1.5 eV or more for holes, were 0.5 eV too low on average. About a fifth of the library was added after this comparison: most of its magnets, ordered alloys and semimetals, every crystal of over 24 atoms, and those with Pr, Nd or a noble gas. Eleven electron barriers with those metals, seven of them Cr's, were then 0.77 eV off, or 0.43 without Cr on BN, which was 2.2 eV too low. Three more were stopped unfinished.", "properties": {"electron barrier": {"bar": "missed, with an error in a change of substrate of 0.63 eV, against a bar of 0.40 and 1.31 for predicting no change", "least_change_taken_as_resolved": "0.65 eV"}, "hole barrier": {"bar": "missed, with an error in a change of substrate of 0.80 eV, against a bar of 0.40 and 1.71 for predicting no change", "least_change_taken_as_resolved": "0.8 eV"}}, "failed": {"a barrier's change between two metals on one substrate": "an error of 0.44 eV, against a bar of 0.40 and 0.38 for predicting no change", "work of separation": "an error in a change of 1.04 J/m², against a bar of 0.45 and 0.54 for predicting no change"}}, "known_limit": "Against measurements of liquid metals on crystals with a gap, this method's works of separation did worse than predicting no change. They are those of ideal, clean faces, and can be many times the measured ones, above all on diamond, SiC and nitrides. Our DFT code often warns that a k-mesh, which is shifted off Γ, lacks the crystal's symmetry. For 107 bulk crystals with that warning, the HSE06 gaps were within 0.1 eV of VASP's. Its effect on the slabs is untested.", "warnings": ["Nothing tests how far the two crystals would react in time, or whether this interface could be grown. Other faces, endings or oxygen contents can give very different values."], "caution": "Some of these results are doubtful; see the notes after them.", "substrate": {"formula": "AgInS2", "space_group": "I-42d", "lattice_lengths_A": [5.877, 5.877, 11.228], "face": "(110)", "cells_in_the_ending": 1, "outer_planes_before_relaxing": "AgInS₂, AgInS₂ at 2.1 Å", "on_the_relaxed_bare_face": "each element's outermost atom lies at a depth of 0.0 Å for S, 1.0 Å for In and 1.0 Å for Ag", "hse06_gap_eV": 1.45, "r2scan_rvv10_gap_without_spin_orbit_coupling_eV": 0.78, "spin_orbit_coupling_included": true, "bare_ionisation_energy_eV": 6.35, "bare_electron_affinity_eV": 4.9}, "film": {"formula": "Ta2C", "space_group": "P-3m1", "lattice_lengths_A": [3.103, 3.103, 4.935], "face": "(0001)", "cells_in_the_ending": 1, "outer_planes_before_relaxing": "Ta, C at 1.3 Å, Ta at 2.5 Å", "on_the_relaxed_bare_face": "each element's outermost atom lies at a depth of 0.0 Å for Ta and 1.2 Å for C", "note": "The lattice lengths are the unstrained crystal's, and the bare levels the strained film's.", "bare_work_function_eV": 5.04}, "fit": "11 cells of Ta₂C(0001) on 2 of AgInS₂(110), with [5-4-10] along [1-10], in 93.3 Å² and 187 atoms; the film is strained by +3.6% and −1.8% in the plane and −0.4% along its normal", "values": {"electron_barrier_eV": -0.12, "hole_barrier_eV": 1.57, "work_of_separation_J_per_m2": 3.03, "shortest_distance_across_A": 2.45, "interface_dipole_eV": 0.26}, "standard_errors": {"electron_barrier_eV": 0.2, "hole_barrier_eV": 0.2, "interface_dipole_eV": 0.2}, "definitions": {"electron_barrier_eV": "The substrate's conduction edge less the Fermi level.", "hole_barrier_eV": "The Fermi level less the substrate's valence edge.", "work_of_separation_J_per_m2": "The energy to part the interface into two relaxed slabs, with the film still strained.", "shortest_distance_across_A": "The shortest distance between an atom of the substrate and one of the film.", "interface_dipole_eV": "How far joining raises the film's levels against the substrate's, from where a common vacuum level puts them.", "standard_errors": "Rough allowances for tied endings, a field in a slab, charge in r²SCAN's bands or a semimetal's gap on the k-mesh. They aren't statistical, and leave out the method's own error."}, "search": ["the learned potential PET-MAD, with D3's dispersion, relaxed 32 placings, and has a work of separation of 3.13 J/m² for this one", "AgInS₂ ends, before relaxing and in one cell of its face, in AgInS₂, AgInS₂ at 2.1 Å", "Ta₂C ends, before relaxing and in one cell of its face, in Ta, C at 1.3 Å, Ta at 2.5 Å"], "other_endings": [], "bonding": "shortest distance across 2.45 Å (Ta–S, the film's atom first); contacts within 1.17 times their covalent radii and 0.7 Å of both atoms' shortest: Ta–S 12.9 per nm² at 2.45–2.59 Å, Ta–In 6.4 per nm² at 2.72–3.19 Å, Ta–Ag 5.4 per nm² at 2.74–3.07 Å", "structure": {"cell_A": [[4.945, 6.68, 0.0], [-9.025, 6.68, 0.0], [0.0, 0.0, 50.4]], "symbols": "S Ag In S S Ag In S S Ag In S S Ag In S S Ag In S S Ag In S S Ag In S S Ag In S S Ag In S S Ag In S S Ag In S S Ag In S S Ag In S S Ag In S S Ag In S S Ag In S S Ag In S S Ag In S S Ag In S S Ag In S S Ag In S S Ag In S Ta C Ta Ta C Ta Ta C Ta Ta C Ta Ta C Ta Ta C Ta Ta C Ta Ta C Ta Ta C Ta Ta C Ta Ta C Ta Ta C Ta Ta C Ta Ta C Ta Ta C Ta Ta C Ta Ta C Ta Ta C Ta Ta C Ta Ta C Ta Ta C Ta Ta C Ta Ta C Ta Ta C Ta Ta C Ta Ta C Ta Ta C Ta Ta C Ta Ta C Ta Ta C Ta Ta C Ta Ta C Ta Ta C Ta", "substrate_atoms": 88, "positions_from_the_learned_potential_A": [[-6.69, 7.44, 7.38], [-6.33, 9.62, 8.43], [-1.61, 6.46, 8.4], [-4.12, 10.8, 7.9], [-3.26, 7.44, 9.91], [-5.82, 6.83, 9.66], [-3.05, 9.9, 9.92], [1.25, 4.23, 10.03], [-4.2, 10.78, 11.95], [-2.02, 6.64, 12.01], [2.47, 3.36, 11.99], [-6.62, 7.55, 12.01], [1.37, 4.21, 14.03], [-3.06, 10.02, 14.07], [-5.53, 6.68, 14.07], [-3.19, 7.48, 14.11], [-6.69, 7.48, 16.11], [2.47, 3.34, 16.15], [-2.04, 6.68, 16.15], [-4.16, 10.89, 16.19], [-3.14, 7.55, 18.18], [-5.53, 6.68, 18.23], [-3.06, 10.02, 18.23], [1.32, 4.14, 18.27], [-4.21, 10.82, 20.26], [-2.04, 6.68, 20.3], [2.47, 3.34, 20.3], [-6.64, 7.55, 20.35], [1.37, 4.21, 22.34], [-3.06, 10.02, 22.38], [-5.53, 6.68, 22.38], [-3.19, 7.48, 22.42], [-6.67, 7.45, 24.46], [-6.51, 9.92, 24.32], [-2.01, 6.64, 24.43], [-4.17, 10.83, 24.54], [-3.32, 7.56, 26.32], [-6.18, 6.9, 26.94], [-2.87, 9.97, 26.45], [1.45, 4.3, 26.39], [-3.24, 10.2, 29.02], [-8.75, 6.64, 28.46], [2.58, 4.82, 28.51], [-6.04, 8.45, 28.98], [0.29, 7.44, 7.38], [0.65, 9.62, 8.43], [-8.59, 6.46, 8.4], [-2.08, 4.12, 7.9], [3.72, 7.44, 9.91], [1.16, 6.83, 9.66], [-1.01, 3.22, 9.92], [-0.79, 10.91, 10.03], [-2.16, 4.1, 11.95], [-4.05, 13.32, 12.01], [-4.51, 3.36, 11.99], [0.36, 7.55, 12.01], [-5.62, 4.21, 14.03], [-1.02, 3.34, 14.07], [1.45, 6.68, 14.07], [3.79, 7.48, 14.11], [0.3, 7.48, 16.11], [-4.51, 3.34, 16.15], [4.94, 6.68, 16.15], [-2.12, 4.21, 16.19], [-1.1, 0.87, 18.18], [1.45, 6.68, 18.23], [-1.02, 3.34, 18.23], [-0.72, 10.82, 18.27], [-2.17, 4.14, 20.26], [-0.0, 0.0, 20.3], [0.43, 10.02, 20.3], [0.35, 7.55, 20.35], [-5.62, 4.21, 22.34], [-1.02, 3.34, 22.38], [1.45, 6.68, 22.38], [3.79, 7.48, 22.42], [0.31, 7.49, 24.45], [-4.32, 3.3, 24.29], [-4.02, 13.27, 24.34], [-2.01, 4.17, 24.64], [-0.95, 0.78, 26.42], [1.47, 6.92, 26.65], [-0.77, 3.27, 26.58], [-5.63, 4.36, 26.26], [-1.65, 2.86, 28.98], [-2.9, 6.71, 28.57], [-4.88, 4.64, 28.54], [0.49, 7.6, 28.95], [-3.45, 10.29, 43.02], [-2.39, 8.87, 41.77], [-1.61, 10.49, 40.54], [-3.43, 10.28, 38.13], [-2.37, 8.86, 36.88], [-1.59, 10.48, 35.64], [-3.44, 10.24, 33.21], [-2.33, 8.83, 31.98], [-1.57, 10.45, 30.81], [-8.68, 6.64, 43.02], [-2.68, 11.91, 41.77], [-6.84, 6.85, 40.54], [-8.67, 6.64, 38.13], [-2.66, 11.9, 36.88], [-6.83, 6.84, 35.64], [-8.67, 6.6, 33.19], [-2.65, 11.86, 31.95], [-6.8, 6.83, 30.71], [-6.07, 8.47, 43.02], [-5.0, 7.05, 41.77], [-4.22, 8.67, 40.54], [-6.05, 8.46, 38.13], [-4.98, 7.04, 36.88], [-4.21, 8.66, 35.64], [-6.04, 8.42, 33.21], [-4.97, 7.01, 31.97], [-4.18, 8.64, 30.69], [2.37, 7.86, 43.02], [3.44, 6.44, 41.77], [-0.73, 1.38, 40.54], [2.39, 7.85, 38.13], [3.46, 6.43, 36.88], [-0.71, 1.37, 35.64], [2.41, 7.83, 33.22], [3.45, 6.42, 31.95], [-0.73, 1.38, 30.76], [0.05, 3.0, 43.02], [1.11, 1.59, 41.77], [1.89, 3.2, 40.54], [0.06, 2.99, 38.13], [1.13, 1.58, 36.88], [1.9, 3.2, 35.64], [0.09, 2.96, 33.23], [1.13, 1.54, 31.95], [1.93, 3.15, 30.8], [2.67, 4.82, 43.02], [-5.3, 10.09, 41.77], [-4.52, 11.71, 40.54], [2.68, 4.82, 38.13], [-5.28, 10.08, 36.88], [-4.5, 11.7, 35.64], [2.71, 4.79, 33.2], [-5.26, 10.05, 31.93], [-4.45, 11.68, 30.69], [-0.54, 9.07, 43.02], [0.52, 7.66, 41.77], [1.31, 9.28, 40.54], [-0.52, 9.07, 38.13], [0.55, 7.65, 36.88], [1.32, 9.27, 35.64], [-0.5, 9.05, 33.23], [0.58, 7.65, 32.02], [1.35, 9.24, 30.66], [-2.86, 4.22, 43.02], [-1.8, 2.8, 41.77], [-1.02, 4.42, 40.54], [-2.85, 4.21, 38.13], [-1.78, 2.79, 36.88], [-1.01, 4.41, 35.64], [-2.83, 4.18, 33.25], [-1.76, 2.79, 32.02], [-0.99, 4.38, 30.78], [-0.24, 6.04, 43.02], [0.82, 4.62, 41.77], [1.6, 6.24, 40.54], [-0.23, 6.03, 38.13], [0.84, 4.61, 36.88], [1.61, 6.23, 35.64], [-0.21, 6.01, 33.25], [0.84, 4.6, 32.0], [1.57, 6.24, 30.78], [-5.77, 5.43, 43.02], [-4.71, 4.01, 41.77], [-3.93, 5.63, 40.54], [-5.76, 5.42, 38.13], [-4.69, 4.0, 36.88], [-3.92, 5.62, 35.64], [-5.76, 5.4, 33.22], [-4.66, 3.97, 32.02], [-3.87, 5.59, 30.87], [-3.16, 7.25, 43.02], [-2.09, 5.84, 41.77], [-1.31, 7.45, 40.54], [-3.14, 7.24, 38.13], [-2.07, 5.83, 36.88], [-1.3, 7.45, 35.64], [-3.13, 7.24, 33.22], [-2.03, 5.81, 32.02], [-1.21, 7.41, 30.77]], "relaxed_positions_A": [[-6.69, 7.44, 7.38], [-6.33, 9.62, 8.43], [-1.61, 6.46, 8.4], [-4.12, 10.8, 7.9], [-3.26, 7.44, 9.91], [-5.82, 6.83, 9.66], [-3.05, 9.9, 9.92], [1.25, 4.23, 10.03], [-4.2, 10.78, 11.95], [-2.02, 6.64, 12.01], [2.47, 3.36, 11.99], [-6.62, 7.55, 12.01], [1.37, 4.21, 14.03], [-3.06, 10.02, 14.07], [-5.53, 6.68, 14.07], [-3.19, 7.48, 14.11], [-6.69, 7.48, 16.11], [2.47, 3.34, 16.15], [-2.04, 6.68, 16.15], [-4.16, 10.89, 16.19], [-3.14, 7.55, 18.18], [-5.53, 6.68, 18.23], [-3.06, 10.02, 18.23], [1.32, 4.14, 18.27], [-4.21, 10.82, 20.26], [-2.04, 6.68, 20.3], [2.47, 3.34, 20.3], [-6.64, 7.55, 20.35], [1.37, 4.21, 22.34], [-3.06, 10.02, 22.38], [-5.53, 6.68, 22.38], [-3.19, 7.48, 22.42], [-6.66, 7.43, 24.47], [-6.53, 9.91, 24.38], [-2.03, 6.64, 24.44], [-4.19, 10.85, 24.51], [-3.35, 7.53, 26.31], [-6.2, 6.82, 27.03], [-2.92, 9.94, 26.44], [1.46, 4.38, 26.39], [-3.2, 10.18, 29.03], [-8.84, 6.63, 28.47], [2.61, 4.78, 28.55], [-6.01, 8.44, 29.0], [0.29, 7.44, 7.38], [0.65, 9.62, 8.43], [-8.59, 6.46, 8.4], [-2.08, 4.12, 7.9], [3.72, 7.44, 9.91], [1.16, 6.83, 9.66], [-1.01, 3.22, 9.92], [-0.79, 10.91, 10.03], [-2.16, 4.1, 11.95], [-4.05, 13.32, 12.01], [-4.51, 3.36, 11.99], [0.36, 7.55, 12.01], [-5.62, 4.21, 14.03], [-1.02, 3.34, 14.07], [1.45, 6.68, 14.07], [3.79, 7.48, 14.11], [0.3, 7.48, 16.11], [-4.51, 3.34, 16.15], [4.94, 6.68, 16.15], [-2.12, 4.21, 16.19], [-1.1, 0.87, 18.18], [1.45, 6.68, 18.23], [-1.02, 3.34, 18.23], [-0.72, 10.82, 18.27], [-2.17, 4.14, 20.26], [0.0, 0.0, 20.3], [0.43, 10.02, 20.3], [0.35, 7.55, 20.35], [-5.62, 4.21, 22.34], [-1.02, 3.34, 22.38], [1.45, 6.68, 22.38], [3.79, 7.48, 22.42], [0.29, 7.53, 24.4], [-4.3, 3.35, 24.33], [-4.03, 13.3, 24.37], [-1.97, 4.18, 24.63], [-0.96, 0.86, 26.41], [1.43, 7.04, 26.62], [-0.76, 3.36, 26.67], [-5.69, 4.35, 26.25], [-1.68, 2.83, 29.02], [-2.8, 6.64, 28.55], [-4.81, 4.56, 28.52], [0.48, 7.55, 28.98], [-3.49, 10.28, 43.06], [-2.43, 8.86, 41.81], [-1.65, 10.48, 40.58], [-3.48, 10.27, 38.17], [-2.41, 8.85, 36.92], [-1.64, 10.47, 35.68], [-3.43, 10.26, 33.25], [-2.32, 8.84, 32.02], [-1.57, 10.47, 30.84], [-8.73, 6.63, 43.06], [-2.72, 11.9, 41.81], [-6.89, 6.84, 40.58], [-8.71, 6.63, 38.17], [-2.7, 11.89, 36.92], [-6.88, 6.83, 35.68], [-8.66, 6.6, 33.22], [-2.63, 11.87, 32.0], [-6.8, 6.86, 30.75], [-6.11, 8.46, 43.06], [-5.05, 7.04, 41.81], [-4.27, 8.66, 40.58], [-6.1, 8.45, 38.17], [-5.03, 7.03, 36.92], [-4.26, 8.65, 35.68], [-6.03, 8.43, 33.25], [-4.96, 7.0, 32.0], [-4.16, 8.64, 30.74], [2.33, 7.85, 43.06], [3.39, 6.43, 41.81], [-0.78, 1.37, 40.58], [2.34, 7.84, 38.17], [3.41, 6.42, 36.92], [-0.76, 1.36, 35.68], [2.41, 7.83, 33.25], [3.45, 6.42, 31.98], [-0.7, 1.37, 30.81], [0.0, 2.99, 43.06], [1.06, 1.57, 41.81], [1.84, 3.19, 40.58], [0.02, 2.98, 38.17], [1.08, 1.56, 36.92], [1.86, 3.18, 35.68], [0.1, 2.97, 33.26], [1.14, 1.54, 32.02], [1.91, 3.15, 30.83], [2.62, 4.81, 43.06], [-5.34, 10.08, 41.81], [-4.56, 11.69, 40.58], [2.64, 4.8, 38.17], [-5.32, 10.07, 36.92], [-4.55, 11.69, 35.68], [2.72, 4.79, 33.23], [-5.25, 10.05, 31.97], [-4.43, 11.7, 30.73], [-0.58, 9.06, 43.06], [0.48, 7.65, 41.81], [1.26, 9.26, 40.58], [-0.57, 9.05, 38.17], [0.5, 7.64, 36.92], [1.27, 9.26, 35.68], [-0.5, 9.05, 33.26], [0.58, 7.63, 32.05], [1.34, 9.23, 30.69], [-2.91, 4.2, 43.06], [-1.85, 2.79, 41.81], [-1.07, 4.41, 40.58], [-2.89, 4.2, 38.17], [-1.83, 2.78, 36.92], [-1.05, 4.4, 35.68], [-2.84, 4.19, 33.25], [-1.75, 2.78, 32.04], [-0.98, 4.39, 30.8], [-0.29, 6.03, 43.06], [0.77, 4.61, 41.81], [1.55, 6.23, 40.58], [-0.27, 6.02, 38.17], [0.79, 4.6, 36.92], [1.56, 6.22, 35.68], [-0.22, 6.0, 33.29], [0.85, 4.6, 32.05], [1.58, 6.21, 30.82], [-5.82, 5.42, 43.06], [-4.76, 4.0, 41.81], [-3.98, 5.62, 40.58], [-5.8, 5.41, 38.17], [-4.74, 3.99, 36.92], [-3.96, 5.61, 35.68], [-5.75, 5.41, 33.25], [-4.67, 3.97, 32.04], [-3.84, 5.58, 30.85], [-3.2, 7.24, 43.06], [-2.14, 5.83, 41.81], [-1.36, 7.44, 40.58], [-3.18, 7.23, 38.17], [-2.12, 5.82, 36.92], [-1.35, 7.43, 35.68], [-3.13, 7.24, 33.24], [-2.03, 5.81, 32.05], [-1.23, 7.38, 30.79]], "largest_force_eV_per_A": 0.059}, "notes_on_the_results": {"warnings": ["The Fermi level has reached r²SCAN's own conduction band, whose carriers hold it back, so the barriers are less sure. The edges are read just behind the relaxed atoms.", "A negative barrier's size isn't reliable, since the edges were corrected after the charge had settled, and the k-mesh misses the band's extremum. It means that there is little or no barrier, and that the other is about the gap.", "The joined cell has rearranged, moving an atom of S in AgInS₂ by 1.5 Å, and another search could end elsewhere.", "The crystals have begun to react or mix, and the values include that. These atoms have lost at least half of their shortest bonds to their own crystal, and are bonded to the other: 2 S of AgInS₂ (from Ag to Ta), 1 S of AgInS₂ (from In to Ta), 1 Ag of AgInS₂ (from S to Ta) and 1 In of AgInS₂ (from S to Ta)."]}, "run_times": ["structure search with the learned potential PET-MAD and D3 (187 atoms): 365 s on 16 vCPUs (AMD EPYC).", "r²SCAN+rVV10 potentials and edges of a bulk crystal in our DFT code (8 atoms): 7 s on 16 vCPUs (AMD EPYC).", "HSE06 band edges of a bulk crystal in our DFT code (8 atoms): 20 s on 16 vCPUs (AMD EPYC).", "r²SCAN+rVV10 relaxation of a slab in our DFT code, 3 runs (88 to 187 atoms): 135 to 738 s each on 16 vCPUs (Intel Xeon).", "r²SCAN+rVV10 single point of a slab in our DFT code (187 atoms): 466 s on 60 vCPUs (Intel Xeon).", "r²SCAN+rVV10 single point of a slab in our DFT code, 2 runs (88 to 99 atoms): 200 to 222 s each on 16 vCPUs (Intel Xeon)."]}